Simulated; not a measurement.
{"material": "Cmc2₁ BaMgF₄(010) on P-4m2 InGaAs₂(112) [zincblende (110)]", "family": "junctions of semiconductors and insulators", "design": {"substrate": "InGaAs2", "film": "BaMgF4", "fit": 1}, "method": "One abrupt interface between two stoichiometric slabs in vacuum, at 0 K, with the film strained to the substrate. Indices are on the axes of each space group's standard setting. Each crystal was relaxed beforehand in r²SCAN+rVV10 in VASP. The learned potential PET-MAD ranked its faces and endings, and with D3 chose the arrangement, and but for magnetic metals and some other magnets set the film's thinning and inner displacements and each slab's far face, which DFT holds as they are. r²SCAN+rVV10 in our DFT code (PAW, 480 eV, dipole correction) relaxed up to 6 Å on each side of the interface, and the same atoms of each slab alone, for up to three pairs of endings. The values are those of the pair with the highest work of separation less the cost of its two cuts, which is the potential's less what the bare slabs gain in DFT. Band edges are those of the unstrained bulk crystals in HSE06, plus any spin–orbit shift from r²SCAN in VASP, lined up by the atoms' potentials in each slab's middle, and followed to the interface along any field there.", "check_against_measurements": {"summary": "The valence offsets were compared with published measurements on 103 pairs, whatever face was measured, and the conduction offsets on 40, many of them derived from measured gaps. They were 0.91 and 0.93 eV off (root mean square). Half of the valence offsets were within 0.38 eV, but 19 missed by over 1 eV, and the worst by 3.9 eV. Sorted afterwards, those with a face that is said to be made neutral by a partly filled plane, or with a warning of a field, did no better than predicting no change, and those with a gap of over 6 eV were about 1.2 eV off. The work and the dipole are unchecked. About a fifth of the library was added after this comparison: most of its magnets, ordered alloys and semimetals, every crystal of over 24 atoms, and those with Pr, Nd or a noble gas.", "properties": {"valence offset": {"bar": "missed, with a mean error in a change of 0.92 eV, against a bar of 0.35 and 1.76 for predicting no change", "least_change_taken_as_resolved": "0.95 eV"}, "conduction offset": {"bar": "missed, with a mean error in a change of 0.70 eV, against a bar of 0.35 and 1.42 for predicting no change", "least_change_taken_as_resolved": "0.95 eV"}}}, "known_limit": "Our DFT code often warns that a k-mesh, which is shifted off Γ, lacks the crystal's symmetry. For 107 bulk crystals with that warning, the HSE06 gaps were within 0.1 eV of VASP's. Its effect on the slabs is untested.", "warnings": ["InGaAs₂ is a small ordered cell, which stands for a crystal whose mixed atoms are usually disordered. Its gap and band edges may differ from a random one's by a few tenths of an eV.", "Nothing tests how far the two crystals would react in time, or whether this interface could be grown. Other faces, endings or oxygen contents can give very different values."], "substrate": {"formula": "InGaAs2", "space_group": "P-4m2", "lattice_lengths_A": [4.129, 4.129, 5.929], "face": "(112)", "cells_in_the_ending": 1, "outer_planes_before_relaxing": "InGaAs₂, InGaAs₂ at 2.2 Å", "on_the_relaxed_bare_face": "each element's outermost atom lies at a depth of 0.0 Å for As, 0.7 Å for In and 0.8 Å for Ga", "hse06_gap_eV": 0.56, "r2scan_rvv10_gap_without_spin_orbit_coupling_eV": 0.33, "spin_orbit_coupling_included": true, "bare_ionisation_energy_eV": 5.05, "bare_electron_affinity_eV": 4.49}, "film": {"formula": "BaMgF4", "space_group": "Cmc2_1", "lattice_lengths_A": [4.108, 14.245, 5.765], "face": "(010)", "cells_in_the_ending": 1, "outer_planes_before_relaxing": "F, F at 0.4 Å, Ba at 0.7 Å, MgF at 1.6 Å", "on_the_relaxed_bare_face": "each element's outermost atom lies at a depth of 0.0 Å for F, 0.9 Å for Ba and 1.4 Å for Mg", "note": "The lattice lengths are the unstrained crystal's, and the bare levels the strained film's.", "hse06_gap_eV": 9.46, "r2scan_rvv10_gap_without_spin_orbit_coupling_eV": 8.11, "spin_orbit_coupling_included": true, "bare_ionisation_energy_eV": 9.98, "bare_electron_affinity_eV": 0.52}, "fit": "2 cells of BaMgF₄(010) on 1 of InGaAs₂(112), with [001] along [1-10], in 48.6 Å² and 116 atoms; the film is strained by +1.3% and +1.3% in the plane and −0.8% along its normal", "values": {"valence_offset_eV": -6.02, "conduction_offset_eV": 2.88, "work_of_separation_J_per_m2": 0.59, "shortest_distance_across_A": 2.2, "interface_dipole_eV": -1.09, "alignment": "straddling (type I), with the lower conduction edge in InGaAs₂ and the higher valence edge in InGaAs₂"}, "standard_errors": {}, "definitions": {"valence_offset_eV": "The film's valence edge less the substrate's.", "conduction_offset_eV": "The film's conduction edge less the substrate's.", "work_of_separation_J_per_m2": "The energy to part the interface into two relaxed slabs, with the film still strained.", "shortest_distance_across_A": "The shortest distance between an atom of the substrate and one of the film.", "interface_dipole_eV": "How far joining raises the film's levels against the substrate's, from where a common vacuum level puts them."}, "search": ["the learned potential PET-MAD, with D3's dispersion, relaxed 32 placings, and has a work of separation of 0.58 J/m² for this one", "InGaAs₂ ends, before relaxing and in one cell of its face, in InGaAs₂, InGaAs₂ at 2.2 Å", "BaMgF₄ ends, before relaxing and in one cell of its face, in F, F at 0.4 Å, Ba at 0.7 Å, MgF at 1.6 Å", "InGaAs₂'s indices are on its ordered cell's axes, and its (112) is the (110) face of its parent zincblende"], "other_endings": [], "bonding": "shortest distance across 2.20 Å (F–Ga, the film's atom first); contacts within 1.17 times their covalent radii and 0.7 Å of both atoms' shortest: Ba–As 4.1 per nm² at 3.34–3.36 Å", "structure": {"cell_A": [[5.839, 0.0, 0.0], [0.0, 8.321, 0.0], [0.0, 0.0, 56.0]], "symbols": "As In Ga As As In Ga As As In Ga As As In Ga As As In Ga As As In Ga As As In Ga As As In Ga As As In Ga As As In Ga As As In Ga As F F Ba Mg F F F F Mg Ba F F F F Ba Mg F F F F Mg Ba F F F F Ba Mg F F F F Mg Ba F F F F Ba Mg F F F F Mg Ba F F F F Ba Mg F F F F Mg Ba F F F F Ba Mg F F F F Mg Ba F F", "substrate_atoms": 44, "positions_from_the_learned_potential_A": [[4.31, 1.68, 6.6], [5.43, 3.92, 7.34], [5.42, 8.0, 7.41], [4.08, 6.08, 6.76], [1.47, 7.96, 8.94], [2.94, 1.8, 8.88], [2.93, 5.97, 8.95], [1.48, 3.97, 9.11], [4.37, 5.92, 10.99], [5.82, 8.09, 11.11], [5.82, 3.9, 11.11], [4.33, 1.92, 11.14], [1.46, 3.85, 13.08], [2.92, 6.02, 13.17], [2.92, 1.86, 13.17], [1.46, 8.18, 13.25], [4.38, 1.8, 15.16], [5.84, 3.97, 15.25], [-0.0, 8.13, 15.25], [4.38, 6.13, 15.33], [1.46, 8.08, 17.24], [2.92, 1.92, 17.33], [2.92, 6.08, 17.33], [1.46, 4.09, 17.41], [4.38, 6.03, 19.32], [-0.0, 8.19, 19.41], [5.84, 4.03, 19.41], [4.38, 2.04, 19.49], [1.46, 3.98, 21.4], [2.92, 6.15, 21.49], [2.92, 1.98, 21.49], [1.46, 8.31, 21.57], [4.36, 1.93, 23.48], [0.01, 4.07, 23.59], [5.84, 8.26, 23.57], [4.39, 6.25, 23.63], [1.49, 8.19, 25.55], [2.95, 2.04, 25.68], [2.94, 6.19, 25.62], [1.47, 4.21, 25.76], [4.11, 6.12, 27.75], [5.56, 8.24, 27.45], [5.56, 4.19, 27.51], [4.34, 2.14, 27.87], [3.69, 8.3, 49.4], [0.77, 8.3, 48.99], [5.12, 6.22, 48.54], [2.39, 8.3, 47.96], [2.45, 6.22, 47.78], [4.14, 8.3, 46.9], [1.27, 8.3, 46.33], [5.4, 6.22, 45.53], [5.35, 8.3, 45.38], [2.24, 6.22, 44.56], [3.82, 8.3, 44.21], [0.7, 8.3, 43.83], [3.62, 6.22, 42.33], [0.9, 2.06, 41.95], [5.16, 8.3, 41.61], [2.44, 6.22, 40.79], [2.48, 8.3, 40.65], [4.21, 6.22, 39.87], [1.29, 6.22, 39.23], [5.4, 8.3, 38.44], [5.36, 6.22, 38.31], [2.24, 8.3, 37.49], [3.82, 6.22, 37.15], [0.7, 2.06, 36.77], [3.62, 8.3, 35.27], [0.9, 8.3, 34.89], [5.14, 6.22, 34.59], [2.44, 8.31, 33.72], [2.47, 6.22, 33.52], [4.24, 8.3, 32.82], [1.27, 8.32, 32.13], [5.42, 2.06, 31.29], [5.32, 8.3, 31.2], [2.21, 2.06, 30.48], [3.66, 8.31, 30.26], [0.66, 8.24, 29.56], [3.69, 4.14, 49.4], [0.77, 4.14, 48.99], [5.12, 2.06, 48.54], [2.39, 4.14, 47.96], [2.45, 2.06, 47.78], [4.14, 4.14, 46.9], [1.27, 4.14, 46.33], [5.4, 2.06, 45.53], [5.35, 4.14, 45.38], [2.24, 2.06, 44.56], [3.82, 4.14, 44.21], [0.7, 4.14, 43.83], [3.62, 2.06, 42.33], [0.9, 6.22, 41.95], [5.16, 4.14, 41.61], [2.44, 2.06, 40.79], [2.48, 4.14, 40.65], [4.21, 2.06, 39.87], [1.29, 2.06, 39.23], [5.4, 4.14, 38.44], [5.36, 2.06, 38.31], [2.24, 4.14, 37.49], [3.82, 2.06, 37.15], [0.7, 6.22, 36.77], [3.62, 4.14, 35.27], [0.9, 4.14, 34.89], [5.15, 2.06, 34.6], [2.44, 4.13, 33.71], [2.47, 2.06, 33.54], [4.26, 4.14, 32.84], [1.27, 4.13, 32.1], [5.4, 6.22, 31.32], [5.31, 4.14, 31.19], [2.26, 6.23, 30.59], [3.63, 4.13, 30.31], [0.58, 4.21, 29.47]], "relaxed_positions_A": [[4.31, 1.68, 6.6], [5.43, 3.92, 7.34], [5.42, 8.0, 7.41], [4.08, 6.08, 6.76], [1.47, 7.96, 8.94], [2.94, 1.8, 8.88], [2.93, 5.97, 8.95], [1.48, 3.97, 9.11], [4.37, 5.92, 10.99], [5.82, 8.09, 11.11], [5.82, 3.9, 11.11], [4.33, 1.92, 11.14], [1.46, 3.85, 13.08], [2.92, 6.02, 13.17], [2.92, 1.86, 13.17], [1.46, 8.18, 13.25], [4.38, 1.8, 15.16], [5.84, 3.97, 15.25], [0.0, 8.13, 15.25], [4.38, 6.13, 15.33], [1.46, 8.08, 17.24], [2.92, 1.92, 17.33], [2.92, 6.08, 17.33], [1.46, 4.09, 17.41], [4.38, 6.03, 19.32], [0.0, 8.19, 19.41], [5.84, 4.03, 19.41], [4.38, 2.04, 19.49], [1.46, 3.98, 21.4], [2.92, 6.15, 21.49], [2.92, 1.98, 21.49], [1.46, 8.31, 21.57], [4.36, 1.92, 23.49], [0.0, 4.07, 23.57], [5.84, 8.25, 23.56], [4.39, 6.25, 23.64], [1.48, 8.18, 25.56], [2.94, 2.03, 25.69], [2.94, 6.19, 25.64], [1.47, 4.2, 25.75], [4.11, 6.1, 27.77], [5.53, 8.23, 27.45], [5.56, 4.18, 27.48], [4.33, 2.14, 27.89], [3.69, 8.3, 49.4], [0.77, 8.3, 48.99], [5.12, 6.22, 48.53], [2.39, 8.3, 47.96], [2.45, 6.22, 47.78], [4.15, 8.3, 46.89], [1.27, 8.3, 46.33], [5.4, 6.22, 45.53], [5.35, 8.3, 45.38], [2.24, 6.22, 44.55], [3.82, 8.3, 44.21], [0.7, 8.3, 43.83], [3.62, 6.22, 42.33], [0.9, 2.06, 41.95], [5.16, 8.3, 41.6], [2.44, 6.22, 40.78], [2.48, 8.3, 40.65], [4.21, 6.22, 39.86], [1.29, 6.22, 39.23], [5.4, 8.3, 38.44], [5.36, 6.22, 38.31], [2.24, 8.3, 37.49], [3.82, 6.22, 37.15], [0.7, 2.06, 36.76], [3.62, 8.3, 35.27], [0.9, 8.3, 34.89], [5.16, 6.22, 34.54], [2.44, 8.31, 33.7], [2.47, 6.22, 33.53], [4.26, 8.3, 32.85], [1.26, 8.31, 32.13], [5.41, 2.06, 31.33], [5.31, 8.3, 31.2], [2.18, 2.06, 30.44], [3.64, 8.3, 30.3], [0.65, 8.24, 29.58], [3.69, 4.14, 49.4], [0.77, 4.14, 48.99], [5.12, 2.06, 48.53], [2.39, 4.14, 47.96], [2.45, 2.06, 47.78], [4.15, 4.14, 46.89], [1.27, 4.14, 46.33], [5.4, 2.06, 45.53], [5.35, 4.14, 45.38], [2.24, 2.06, 44.55], [3.82, 4.14, 44.21], [0.7, 4.14, 43.83], [3.62, 2.06, 42.33], [0.9, 6.22, 41.95], [5.16, 4.14, 41.6], [2.44, 2.06, 40.78], [2.48, 4.14, 40.65], [4.21, 2.06, 39.86], [1.29, 2.06, 39.23], [5.4, 4.14, 38.44], [5.36, 2.06, 38.31], [2.24, 4.14, 37.49], [3.82, 2.06, 37.15], [0.7, 6.22, 36.76], [3.62, 4.14, 35.27], [0.9, 4.14, 34.89], [5.16, 2.06, 34.55], [2.44, 4.13, 33.7], [2.48, 2.06, 33.55], [4.28, 4.14, 32.86], [1.26, 4.12, 32.11], [5.39, 6.22, 31.36], [5.31, 4.14, 31.19], [2.22, 6.22, 30.54], [3.61, 4.13, 30.35], [0.59, 4.2, 29.5]], "largest_force_eV_per_A": 0.026}, "run_times": ["structure search with the learned potential PET-MAD and D3 (116 atoms): 271 s on 16 vCPUs (AMD EPYC).", "r²SCAN+rVV10 potentials and edges of a bulk crystal in our DFT code, 2 runs (4 to 12 atoms): 6 s each on 16 vCPUs (AMD EPYC).", "HSE06 band edges of a bulk crystal in our DFT code, 2 runs (4 to 12 atoms): 7 to 13 s each on 16 vCPUs (AMD EPYC).", "r²SCAN+rVV10 relaxation of a slab in our DFT code, 3 runs (44 to 116 atoms): 144 to 516 s each on 16 vCPUs (Intel Xeon).", "r²SCAN+rVV10 single point of a slab in our DFT code, 3 runs (44 to 116 atoms): 65 to 325 s each on 16 vCPUs (Intel Xeon)."]}